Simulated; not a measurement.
{"series": "Wet etching by HF₂⁻, with no further water molecules: Si–H, with H or SiH₃ on the centre", "what_changes": "the number of SiH₃ groups on the centre", "about": "These values are gathered from the members' own records, and the series may have further members that aren't given here. A pair of members is compared in the methods that have both. The methods disagree on it if two put it in opposite orders, each by more than any stated margin, and it's otherwise too close to tell if one is within that margin. Signs are counted likewise. A percentage is null where the mean size is within the margin. Agreement between methods doesn't show that they're right.", "quantities": [{"quantity": "the free-energy barrier at 25 °C, in kJ/mol, as the largest rise from the separate reactants, their complex or an intermediate", "methods_and_checks": ["Each cluster is a free molecule, whose name gives the bond that breaks after a dash, or as atoms 1 and 2 of its SMILES, and one step's rate isn't a film's etch rate. The functionals' values are def2-TZVPD single points by PySCF 2.15.1, in SMD water unless another continuum is named, on B3LYP-D4's structures, which a learned potential proposed, and with B3LYP-D4's vibrations. Any CCSD(T) is Psi4 1.11's DLPNO, with MP2's correction to the basis limit and ωB97M-V's solvation. The separate reactants are the cluster alone, and the etchant with its waters, each at 1 mol/L but for water, which is pure. Every method's barrier is along the path whose top is the lowest found by ωB97M-V, though it may start from a minimum beside that path, and every method's highest free energy is on that same path, which needn't be the lowest by the other methods. These calculations missed their check against measurements. ωB97M-V's barriers are 13 kJ/mol (17%) off on average for molecules in water, and order 49 of 53 clearly different pairs rightly, but its differences are about as far off as the measured ones are large. Against films' etch rates it's 27 kJ/mol (30%) off for Si, Ge and their compounds, and 44 (54%) too low for metals' oxides. It orders only 24 of 35 clear pairs of films rightly, and wrongly makes nitride faster than silica in dilute HF, and Ge slower than Si in H₂O₂.", "The continuum alone hydrates a small ion too weakly, so with few waters the separate reactants lie too high, by tens of kJ/mol where there are none, and the levels above them are too low. The barrier can still be much higher, with so little water to carry a proton or hydrate the group that leaves."], "members": [{"member": "SiH(SiH₃)₂–H", "note": "Associative.", "ωB97M-V": 75.1, "PBE0-D3(BJ)": 83.4, "r²SCAN-D4": 78.9, "LC-ωPBE-D3(BJ)": 91.0, "CCSD(T)": 79.4, "ωB97M-V in C-PCM": 77.4}, {"member": "Si(SiH₃)₃–H", "note": "Associative.", "ωB97M-V": 74.6, "PBE0-D3(BJ)": 80.6, "r²SCAN-D4": 77.3, "LC-ωPBE-D3(BJ)": 90.9, "CCSD(T)": 87.7, "ωB97M-V in C-PCM": 76.4}], "agreement": {"margin": 4.0, "all methods": {"on_each_member's_sign": {"agree": 2, "disagree": 0}, "on_each_pair's_order": {"agree": 0, "disagree": 0, "too_close_to_tell": 1}}, "PBE0-D3(BJ) against ωB97M-V": {"on_each_member's_sign": {"agree": 2, "disagree": 0}, "on_each_pair's_order": {"agree": 0, "disagree": 0, "too_close_to_tell": 1}, "mean_difference": 7.15, "mean_absolute_difference_as_percent_of_the_mean_size": 9.6, "mean_absolute_difference_in_changes_between_members_as_percent_of_their_mean_size": null}, "r²SCAN-D4 against ωB97M-V": {"on_each_member's_sign": {"agree": 2, "disagree": 0}, "on_each_pair's_order": {"agree": 0, "disagree": 0, "too_close_to_tell": 1}, "mean_difference": 3.25, "mean_absolute_difference_as_percent_of_the_mean_size": 4.3, "mean_absolute_difference_in_changes_between_members_as_percent_of_their_mean_size": null}, "LC-ωPBE-D3(BJ) against ωB97M-V": {"on_each_member's_sign": {"agree": 2, "disagree": 0}, "on_each_pair's_order": {"agree": 0, "disagree": 0, "too_close_to_tell": 1}, "mean_difference": 16.1, "mean_absolute_difference_as_percent_of_the_mean_size": 21.5, "mean_absolute_difference_in_changes_between_members_as_percent_of_their_mean_size": null}, "CCSD(T) against ωB97M-V": {"on_each_member's_sign": {"agree": 2, "disagree": 0}, "on_each_pair's_order": {"agree": 0, "disagree": 0, "too_close_to_tell": 1}, "mean_difference": 8.7, "mean_absolute_difference_as_percent_of_the_mean_size": 11.6, "mean_absolute_difference_in_changes_between_members_as_percent_of_their_mean_size": null}, "ωB97M-V in C-PCM against ωB97M-V": {"on_each_member's_sign": {"agree": 2, "disagree": 0}, "on_each_pair's_order": {"agree": 0, "disagree": 0, "too_close_to_tell": 1}, "mean_difference": 2.05, "mean_absolute_difference_as_percent_of_the_mean_size": 2.7, "mean_absolute_difference_in_changes_between_members_as_percent_of_their_mean_size": null}}}, {"quantity": "the path's highest free energy above the separate reactants at 25 °C, in kJ/mol", "methods_and_checks": ["Each cluster is a free molecule, whose name gives the bond that breaks after a dash, or as atoms 1 and 2 of its SMILES, and one step's rate isn't a film's etch rate. The functionals' values are def2-TZVPD single points by PySCF 2.15.1, in SMD water unless another continuum is named, on B3LYP-D4's structures, which a learned potential proposed, and with B3LYP-D4's vibrations. Any CCSD(T) is Psi4 1.11's DLPNO, with MP2's correction to the basis limit and ωB97M-V's solvation. The separate reactants are the cluster alone, and the etchant with its waters, each at 1 mol/L but for water, which is pure. Every method's barrier is along the path whose top is the lowest found by ωB97M-V, though it may start from a minimum beside that path, and every method's highest free energy is on that same path, which needn't be the lowest by the other methods. These calculations missed their check against measurements. ωB97M-V's barriers are 13 kJ/mol (17%) off on average for molecules in water, and order 49 of 53 clearly different pairs rightly, but its differences are about as far off as the measured ones are large. Against films' etch rates it's 27 kJ/mol (30%) off for Si, Ge and their compounds, and 44 (54%) too low for metals' oxides. It orders only 24 of 35 clear pairs of films rightly, and wrongly makes nitride faster than silica in dilute HF, and Ge slower than Si in H₂O₂.", "The continuum alone hydrates a small ion too weakly, so with few waters the separate reactants lie too high, by tens of kJ/mol where there are none, and the levels above them are too low. The barrier can still be much higher, with so little water to carry a proton or hydrate the group that leaves."], "members": [{"member": "SiH(SiH₃)₂–H", "ωB97M-V": 75.1, "PBE0-D3(BJ)": 83.4, "r²SCAN-D4": 78.9, "LC-ωPBE-D3(BJ)": 91.0, "CCSD(T)": 79.4, "ωB97M-V in C-PCM": 77.4}, {"member": "Si(SiH₃)₃–H", "ωB97M-V": 74.6, "PBE0-D3(BJ)": 80.6, "r²SCAN-D4": 77.3, "LC-ωPBE-D3(BJ)": 90.9, "CCSD(T)": 87.7, "ωB97M-V in C-PCM": 76.4}], "agreement": {"margin": 4.0, "all methods": {"on_each_member's_sign": {"agree": 2, "disagree": 0}, "on_each_pair's_order": {"agree": 0, "disagree": 0, "too_close_to_tell": 1}}, "PBE0-D3(BJ) against ωB97M-V": {"on_each_member's_sign": {"agree": 2, "disagree": 0}, "on_each_pair's_order": {"agree": 0, "disagree": 0, "too_close_to_tell": 1}, "mean_difference": 7.15, "mean_absolute_difference_as_percent_of_the_mean_size": 9.6, "mean_absolute_difference_in_changes_between_members_as_percent_of_their_mean_size": null}, "r²SCAN-D4 against ωB97M-V": {"on_each_member's_sign": {"agree": 2, "disagree": 0}, "on_each_pair's_order": {"agree": 0, "disagree": 0, "too_close_to_tell": 1}, "mean_difference": 3.25, "mean_absolute_difference_as_percent_of_the_mean_size": 4.3, "mean_absolute_difference_in_changes_between_members_as_percent_of_their_mean_size": null}, "LC-ωPBE-D3(BJ) against ωB97M-V": {"on_each_member's_sign": {"agree": 2, "disagree": 0}, "on_each_pair's_order": {"agree": 0, "disagree": 0, "too_close_to_tell": 1}, "mean_difference": 16.1, "mean_absolute_difference_as_percent_of_the_mean_size": 21.5, "mean_absolute_difference_in_changes_between_members_as_percent_of_their_mean_size": null}, "CCSD(T) against ωB97M-V": {"on_each_member's_sign": {"agree": 2, "disagree": 0}, "on_each_pair's_order": {"agree": 0, "disagree": 0, "too_close_to_tell": 1}, "mean_difference": 8.7, "mean_absolute_difference_as_percent_of_the_mean_size": 11.6, "mean_absolute_difference_in_changes_between_members_as_percent_of_their_mean_size": null}, "ωB97M-V in C-PCM against ωB97M-V": {"on_each_member's_sign": {"agree": 2, "disagree": 0}, "on_each_pair's_order": {"agree": 0, "disagree": 0, "too_close_to_tell": 1}, "mean_difference": 2.05, "mean_absolute_difference_as_percent_of_the_mean_size": 2.7, "mean_absolute_difference_in_changes_between_members_as_percent_of_their_mean_size": null}}}]}